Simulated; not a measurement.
{"film": "amorphous In–Ga oxide (In:Ga = 3:1)", "defect": "an added H₂ molecule", "series": "H₂ molecules in amorphous In–Ga oxide (In:Ga = 3:1), from site to site", "method": "Plane-wave PAW DFT in our DFT code, at the one k-point (¼, ¼, ¼) and at the film's own fixed lattice. r²SCAN found the structures, with the middle of a smooth cutoff at 330 eV in the searches and then at 540 eV. HSE06, DD-PBE0 and HISS are single points at those structures, at 510 eV. DD-PBE0 has 1/ε∞ = 0.255 of exact exchange, by the film's calculated ε∞, and HISS is a double range-separated hybrid. An even number of electrons was relaxed without spin, and then tested for a lower magnetic state in r²SCAN, but in the hybrids only at saddles with a narrow gap. \"HSE06, relaxed\" is no single point, but has each structure converged again in HSE06. At each charge DFT relaxed starting structures about the site, and for a full shell that stayed there a learned potential proposed more. The lowest form at the site was taken, which needn't be the lowest in the cell. Where hops were searched, it then settled, step by step, into any lower minimum that it reaches with its electrons kept, either over less than 0.2 eV or, if that minimum is no hop away, by a way no higher than its lowest hop. Values are for the settled form unless they say otherwise. Only intact H₂ was searched, and a split pair may lie lower. Its turning is treated as a harmonic vibration, which is crude in a wide void. A hop moves an O or H by over 1.5 Å to another site, or changes what an H is bonded to. It keeps any trapped electrons at every minimum and saddle on its way, and in r²SCAN has a barrier back of at least 0.15 eV. Its barrier is r²SCAN's highest saddle over the start, with no zero-point energy or correction for images. Where it has several, those within 0.1 eV of that one were tested too, and some lower ones, as where its prefactor is large. Its rate adds the waiting time over any of them that lengthens the wait by a quarter or more in some method. An untested one may still be the slowest. A rate is along that one way, and counts no time in any minimum but the start. A hop's end may fall further. A single hop may be undone, so these aren't the activation energies of diffusion. Climbing-image nudged elastic bands (NEBs) ran towards the likeliest neighbouring minima. A saddle was sought at each hump, and any that converged was relaxed down both sides, until saddles, or NEBs with no hump, joined the two ends, or a few rounds had run. The lowest hops found are given, with each sort of end in turn. Rates are from harmonic transition-state theory with quantum modes and no thermal expansion, times Skodje and Truhlar's tunnelling factor for a parabolic barrier. A prefactor is one saddle's rate divided by exp(−barrier/kT), so it includes the zero-point energy, which the barrier leaves out. Every method's rate has r²SCAN's prefactor, in which any other mode within 15 cm⁻¹ of zero counts as 15. The modes are the whole cell's, at the lower cutoff. Structures and charges are r²SCAN's. In, Ga and Zn count as bonded to O within 2.65, 2.35 and 2.5 Å, and to H within 2.45, 2.2 and 2.25. A bond to O is broken or made if it passes that by 0.15 Å on both sides. Coordinates are in Å from the O, the vacant site, the H or the middle of two H.", "film's_making": "The film is modelled by 8 cubic, periodic and stoichiometric cells of 180 atoms, with no surface and no hydrogen of their own. A learned potential cooled each from a melt, at 10 K/ps from 1,900 to 700 K, at no pressure. r²SCAN relaxed the cells to zero pressure, though a cube keeps a shear stress of about 1 GPa, and aged them: it put a vacancy (neutral, and +2) or a proton at each O, or a hydride beside each metal atom, relaxed, undid that and relaxed again, and kept any form that was over 0.04 eV lower with no O–O or metal–metal bond. A wider search can still find lower ones. A sputtered or ALD film isn't made so, and its structure may differ.", "known_errors": "At 34 sites r²SCAN's search was repeated with twice the effort and another seed. Of their 50 lowest barriers, 37 stayed within 0.05 eV. The rest moved by a median of 24%, and three several-fold, mostly as the defect began in another form. At the full cutoff and with opposite finite differences, 12 hops' r²SCAN prefactors moved by 0.08 of a decade (root mean square; 20%), but the harmonic approximation itself wasn't tested. Converged again in cells eight times as large, in r²SCAN at the lower cutoff, 61 barriers moved by 0.10 eV (root mean square; 12% of their mean), and most where the defect rearranges the film widely. Nine more had saddles whose filled level lay over r²SCAN's conduction edge or within 0.3 eV of it, and at least four of those ionised. Even with their electrons kept at the defect, the nine fell by 25% on average (17% in HSE06 at those structures), and two by over 75%. At the same structures, 31 r²SCAN barriers differed in VASP by 0.05 eV (root mean square; 6%). Against the RPA at the same structures, 36 barriers of defects with H were on average 12% lower in r²SCAN, and 7 to 8% in HSE06 and DD-PBE0, while HISS's scattered by 12%. For 24 of bare vacancies, the root mean square difference was 5% in HSE06 and DD-PBE0, 10% in r²SCAN and 14% in HISS.", "lab_check": "We found no measured barrier or rate that is known to be this defect's, so these values are unchecked. Models of films' anneals and transistors' drift that were built on like calculations have missed their tests against measurements.", "cell": {"atoms": "In54 Ga18 O108", "side_Å": 13.28, "film's_density_g/cm³": 6.51}, "site": "cell 6, site 107, an O that was chosen beside its cell's widest void", "charges": [{"charge": "0", "start": {"hydrogen_is": "one H on metal and a hydroxyl", "hydrogen": [{"nearest_O_Å": 2.439, "its_metals": "In at 1.90 Å (5 O), In at 2.38 Å (5 O)", "other_H_Å": 1.483, "Bader_charge_e": -0.47}, {"nearest_O_Å": 0.984, "next_O_Å": 2.61, "between_those_O_Å": 2.69, "nearest_O's_metals": "Ga at 1.95 Å (6 O), In at 2.18 Å (6 O)", "other_H_Å": 1.483, "Bader_charge_e": 0.54}]}, "search": "66 relaxations at neighbouring places, 32 NEBs and 41 saddles", "ionising": "It can give electrons to the conduction band, as it becomes two hydroxyls. In r²SCAN the lowest such way found has its top 1.08 eV over the start. That is only an upper bound, and has no rate, since the band lies well over its true edge at this k-point.", "hops": [{"hop": "from one H on metal and a hydroxyl to H₂", "saddles_on_the_way": 1, "H_moves_Å": [1.09, 1.25], "film's_change": {"furthest_move": "O by 0.40 Å", "bonds_broken": "1 In–O", "bonds_made": "1 In–O"}, "saddle": {"its_unstable_mode_moves_most": "H", "hydrogen": [{"nearest_O_Å": 2.333, "its_metals": "In at 2.30 Å (5 O)", "other_H_Å": 0.858, "Bader_charge_e": -0.31}, {"nearest_O_Å": 1.477, "other_H_Å": 0.858, "Bader_charge_e": 0.26}], "atoms_within_3.5_Å_of_the_moving_H_xyz": "H 0.00 0.00 0.00; H 0.73 -0.29 -0.35; O -1.20 0.49 0.71; In 1.70 -0.99 1.61; In -0.01 2.23 1.32; O -1.52 0.06 -2.19; In -0.68 -1.87 -1.79; O 0.71 0.59 2.58; Ga -2.67 0.40 -0.50; O 0.18 -2.80 -0.12; In -1.65 -1.91 1.42; O -2.48 -1.62 -0.44; O 1.72 2.53 0.18; O 3.22 -0.21 0.42; O 0.02 -1.99 2.75; Ga 1.87 2.44 -1.60", "imaginary_wavenumber_cm⁻¹": 473}, "end": {"hydrogen_is": "H₂", "hydrogen": [{"nearest_O_Å": 2.425, "other_H_Å": 0.753, "Bader_charge_e": -0.06}, {"nearest_O_Å": 2.146, "other_H_Å": 0.753, "Bader_charge_e": 0.03}]}, "end_over_the_start_eV": {"r²SCAN": 0.49, "HSE06": 0.66, "DD-PBE0": 0.66, "HISS": 0.73, "HSE06, relaxed": 0.67}, "barrier_eV": {"r²SCAN": 0.67, "HSE06": 0.84, "DD-PBE0": 0.84, "HISS": 0.96, "HSE06, relaxed": 0.84}, "barrier's_range_across_methods": {"eV": 0.29, "percent_of_their_mean": 35}, "zero-point_change_eV": -0.12, "rates": {"100 °C": {"prefactor_THz": 330.0, "log10_of_the_rate_per_second": {"r²SCAN": 5.5, "HSE06": 3.2, "DD-PBE0": 3.1, "HISS": 1.6, "HSE06, relaxed": 3.2}, "range_in_decades": 3.9, "H's_rate_over_D's": 2.3}, "250 °C": {"prefactor_THz": 160.0, "log10_of_the_rate_per_second": {"r²SCAN": 7.8, "HSE06": 6.1, "DD-PBE0": 6.1, "HISS": 5.0, "HSE06, relaxed": 6.1}, "range_in_decades": 2.8, "H's_rate_over_D's": 1.9}, "400 °C": {"prefactor_THz": 110.0, "log10_of_the_rate_per_second": {"r²SCAN": 9.0, "HSE06": 7.8, "DD-PBE0": 7.7, "HISS": 6.9, "HSE06, relaxed": 7.8}, "range_in_decades": 2.1, "H's_rate_over_D's": 1.7}}}, {"hop": "the proton moves to another O", "saddles_on_the_way": 1, "places_move,_whichever_atoms_take_them,_by_Å": {"the hydroxyl's O": 2.81, "the proton": 3.18, "the hydride": 0.12}, "film's_change": {"furthest_move": "O by 0.66 Å", "move_over_0.5_Å": "1 O", "bonds_made": "1 In–O"}, "saddle": {"its_unstable_mode_moves_most": "H", "hydrogen": [{"nearest_O_Å": 2.452, "its_metals": "In at 1.89 Å (5 O), In at 2.23 Å (5 O)", "other_H_Å": 3.855, "Bader_charge_e": -0.45}, {"nearest_O_Å": 1.16, "next_O_Å": 1.27, "between_those_O_Å": 2.27, "nearest_O's_metals": "In at 2.04 Å (6 O), Ga at 2.07 Å (6 O), In at 2.22 Å (7 O)", "other_H_Å": 3.855, "Bader_charge_e": 0.6}], "atoms_within_3.5_Å_of_the_moving_H_xyz": "H 0.00 0.00 0.00; O -1.08 0.17 -0.40; O 0.59 -0.79 0.80; Ga -0.68 -1.86 -0.23; In -1.40 0.43 1.78; In 2.19 0.24 1.61; O 0.54 -2.11 -1.86; O -2.07 -1.67 1.17; O 1.60 2.36 0.78; In -1.97 1.19 -1.92; O -0.27 2.40 -2.07; Ga 0.82 2.99 -0.75; O -1.07 2.51 1.72; O 0.74 1.05 2.96; O 2.47 0.27 -2.35", "imaginary_wavenumber_cm⁻¹": 1024}, "end": {"hydrogen_is": "one H on metal and a hydroxyl", "hydrogen": [{"nearest_O_Å": 2.459, "its_metals": "In at 1.89 Å (5 O), In at 2.27 Å (5 O)", "other_H_Å": 4.286, "Bader_charge_e": -0.46}, {"nearest_O_Å": 0.969, "next_O_Å": 2.34, "between_those_O_Å": 2.78, "nearest_O's_metals": "Ga at 2.04 Å (6 O), In at 2.09 Å (6 O), In at 2.35 Å (7 O)", "other_H_Å": 4.286, "Bader_charge_e": 0.59}]}, "end_over_the_start_eV": {"r²SCAN": 0.24, "HSE06": 0.28, "DD-PBE0": 0.28, "HISS": 0.3, "HSE06, relaxed": 0.28}, "barrier_eV": {"r²SCAN": 0.76, "HSE06": 0.77, "DD-PBE0": 0.77, "HISS": 0.81, "HSE06, relaxed": 0.77}, "barrier's_range_across_methods": {"eV": 0.05, "percent_of_their_mean": 6}, "zero-point_change_eV": -0.11, "rates": {"100 °C": {"prefactor_THz": 500.0, "log10_of_the_rate_per_second": {"r²SCAN": 4.4, "HSE06": 4.3, "DD-PBE0": 4.2, "HISS": 3.8, "HSE06, relaxed": 4.3}, "range_in_decades": 0.6, "H's_rate_over_D's": 4.7}, "250 °C": {"prefactor_THz": 150.0, "log10_of_the_rate_per_second": {"r²SCAN": 6.8, "HSE06": 6.8, "DD-PBE0": 6.7, "HISS": 6.4, "HSE06, relaxed": 6.8}, "range_in_decades": 0.5, "H's_rate_over_D's": 2.9}, "400 °C": {"prefactor_THz": 84.0, "log10_of_the_rate_per_second": {"r²SCAN": 8.2, "HSE06": 8.2, "DD-PBE0": 8.1, "HISS": 7.9, "HSE06, relaxed": 8.2}, "range_in_decades": 0.4, "H's_rate_over_D's": 2.3}}}, {"hop": "H moves among the metals", "saddles_on_the_way": 1, "places_move,_whichever_atoms_take_them,_by_Å": {"the hydroxyl's O": 0.82, "the proton": 0.52, "the hydride": 2.25}, "film's_change": {"furthest_move": "O by 0.82 Å", "move_over_0.5_Å": "2 O", "bonds_broken": "2 In–O", "bonds_made": "2 In–O"}, "saddle": {"its_unstable_mode_moves_most": "H", "hydrogen": [{"nearest_O_Å": 2.339, "its_metals": "In at 2.09 Å (5 O), In at 2.40 Å (5 O)", "other_H_Å": 1.364, "Bader_charge_e": -0.48}, {"nearest_O_Å": 0.993, "next_O_Å": 2.56, "between_those_O_Å": 2.82, "nearest_O's_metals": "Ga at 1.95 Å (6 O), In at 2.23 Å (6 O)", "other_H_Å": 1.364, "Bader_charge_e": 0.53}], "atoms_within_3.5_Å_of_the_moving_H_xyz": "H 0.00 0.00 0.00; H -1.25 -0.38 0.40; In -0.35 1.68 1.20; O -2.12 -0.48 0.85; In 1.01 -1.59 1.48; O 1.33 2.18 0.06; O 0.08 0.00 2.56; O 2.60 -0.85 0.34; Ga 1.34 1.80 -1.67; O -2.13 -0.65 -2.21; O 2.22 0.35 -2.32; O -0.19 1.77 -2.72; O -0.38 -3.35 -0.17; In -1.33 -2.58 -1.85; Ga 3.02 -1.03 -1.43", "imaginary_wavenumber_cm⁻¹": 324}, "end": {"hydrogen_is": "one H on metal and a hydroxyl", "hydrogen": [{"nearest_O_Å": 2.358, "its_metals": "In at 1.77 Å (5 O)", "other_H_Å": 1.453, "Bader_charge_e": -0.39}, {"nearest_O_Å": 0.978, "next_O_Å": 2.4, "between_those_O_Å": 2.77, "nearest_O's_metals": "Ga at 1.95 Å (6 O), In at 2.17 Å (6 O)", "other_H_Å": 1.453, "Bader_charge_e": 0.55}]}, "end_over_the_start_eV": {"r²SCAN": 0.56, "HSE06": 0.58, "DD-PBE0": 0.59, "HISS": 0.64, "HSE06, relaxed": 0.53}, "barrier_eV": {"r²SCAN": 0.78, "HSE06": 0.86, "DD-PBE0": 0.86, "HISS": 0.97, "HSE06, relaxed": 0.74}, "barrier's_range_across_methods": {"eV": 0.23, "percent_of_their_mean": 27}, "zero-point_change_eV": -0.05, "rates": {"100 °C": {"prefactor_THz": 54.0, "log10_of_the_rate_per_second": {"r²SCAN": 3.2, "HSE06": 2.2, "DD-PBE0": 2.1, "HISS": 0.7, "HSE06, relaxed": 3.8}, "range_in_decades": 3.1, "H's_rate_over_D's": 1.5}, "250 °C": {"prefactor_THz": 41.0, "log10_of_the_rate_per_second": {"r²SCAN": 6.1, "HSE06": 5.4, "DD-PBE0": 5.3, "HISS": 4.3, "HSE06, relaxed": 6.5}, "range_in_decades": 2.2, "H's_rate_over_D's": 1.4}, "400 °C": {"prefactor_THz": 36.0, "log10_of_the_rate_per_second": {"r²SCAN": 7.7, "HSE06": 7.2, "DD-PBE0": 7.1, "HISS": 6.3, "HSE06, relaxed": 8.0}, "range_in_decades": 1.7, "H's_rate_over_D's": 1.3}}}]}], "note_on_the_runs": "A run of rough relaxations has up to four, with the time of all and the steps of the longest.", "run_times": ["rough r²SCAN relaxations of a search, in our DFT code, 18 runs (182 atoms): 140 to 825 s each on 8 vCPUs (AMD EPYC).", "rough r²SCAN bands, with their saddles and descents, in our DFT code, 32 runs (182 atoms): 631 to 3,979 s each on 8 vCPUs (AMD EPYC, Intel Xeon).", "r²SCAN saddle search and single point, in our DFT code, 4 runs (182 atoms): 218 to 357 s each on 8 vCPUs (AMD EPYC).", "single points in HSE06, DD-PBE0, HISS, with the search for lower states, in our DFT code, 6 runs (182 atoms): 38 to 41 s each on one H200.", "HSE06 saddle search and single point, in our DFT code, 3 runs (182 atoms): 29 to 52 s each on one H200.", "r²SCAN relaxation and single point, in our DFT code, 3 runs (182 atoms): 181 to 311 s each on 8 vCPUs (AMD EPYC).", "HSE06 relaxation and single point, in our DFT code, 3 runs (182 atoms): 22 to 28 s each on one H200.", "the whole cell's rough r²SCAN force constants, by finite differences, in our DFT code, 4 runs (182 atoms): 197 to 230 s each on one H200."]}